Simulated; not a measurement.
{"property": "segregation of a dopant, solute or vacancy to a planar fault", "host": "ZnSe", "host_structure": "zinc-blende", "fault": "coherent twin boundary on (1 1 1)", "guest": "Te on a site of Se, neutral", "series": ["Guests on sites of Se at the coherent twin boundary on (1 1 1) in zinc-blende ZnSe"], "definition": "A segregation energy is that of the cell with the guest at a site, less that with it at the reference, 7.8 Å from the fault's middle. A negative one means that the fault binds the guest. The twin is a rotated one, which keeps the crystal's polarity. The record is for this charge alone, which needn't be the stable one.", "method": "r²SCAN, with plane waves and PAW, in a fixed periodic cell of 240 sites, in which the faults lie 16 Å apart and the guest 13.9 Å from its images. The learned potential PET-MAD, which knows no charge, relaxed 20 starts, with the guest or its neighbours pushed off each site. r²SCAN relaxed every atom, from each ideal site, shaken and without symmetry. The plane waves faded out smoothly about a cutoff of 450 eV, with Gaussian smearing of 0.01 eV, and energies are taken to zero width. The k-mesh was 2×2×1, shifted off Γ. The DFT code's search for lower electronic states ran on each final structure, and included magnetic ones. HSE06 and PBEsol repeated the main sites as single points on r²SCAN's structures, at 300 and 300 eV. The structures were scaled by 0.994 for PBEsol, which brings the pure host to that functional's own volume. There is no spin–orbit coupling, and no vibration or temperature. Neighbours are listed out to 2.99 Å, or to 1.22 times the nearest one's distance if that is more.", "known_errors": "No segregation energy has been checked against a measurement. Wider or longer cells moved ten guests' energies by 0.003 eV (3%) on average, and at most by 0.019. A search with about three times the starts, and harder shakes, changed one of 32 cases drawn at random by over 0.01 eV: an interstitial H, by 0.08. None of those guests had a lone pair.", "segregation_energy_on_the_site_nearest_the_fault's_middle_eV": {"r2SCAN": -0.004, "HSE06": -0.002, "PBEsol": -0.004}, "agreement": "Every method is within 0.01 of zero.", "sites": [{"height_ang": 1.23, "segregation_energy_eV": {"r2SCAN": -0.004, "HSE06": -0.002, "PBEsol": -0.004}, "r2SCAN": {"without_the_guest": {"stacking": "hexagonal", "neighbours_ang": "3 Zn at 2.454, 1 Zn at 2.459", "bader_charge_e": -0.84}, "neighbours_ang": "3 Zn at 2.591, 1 Zn at 2.598", "move_off_the_site_ang": 0.0, "bader_charge_e": -0.61, "gap_on_a_mesh_that_misses_the_band_edges_eV": 2.52}}, {"height_ang": -2.05, "segregation_energy_eV": {"r2SCAN": -0.001, "HSE06": -0.002, "PBEsol": -0.003}, "r2SCAN": {"without_the_guest": {"stacking": "cubic", "neighbours_ang": "4 Zn at 2.455", "bader_charge_e": -0.84}, "neighbours_ang": "4 Zn at 2.592", "move_off_the_site_ang": 0.01, "bader_charge_e": -0.61, "gap_on_a_mesh_that_misses_the_band_edges_eV": 2.52}}, {"height_ang": 4.5, "segregation_energy_eV": {"r2SCAN": -0.001}, "r2SCAN": {"without_the_guest": {"stacking": "cubic", "neighbours_ang": "4 Zn at 2.454", "bader_charge_e": -0.84}, "neighbours_ang": "4 Zn at 2.591", "move_off_the_site_ang": 0.0, "bader_charge_e": -0.61, "gap_on_a_mesh_that_misses_the_band_edges_eV": 2.53}}, {"height_ang": -5.32, "segregation_energy_eV": {"r2SCAN": 0.0}, "r2SCAN": {"without_the_guest": {"stacking": "cubic", "neighbours_ang": "4 Zn at 2.454", "bader_charge_e": -0.84}, "neighbours_ang": "4 Zn at 2.591", "move_off_the_site_ang": 0.0, "bader_charge_e": -0.61, "gap_on_a_mesh_that_misses_the_band_edges_eV": 2.53}}, {"height_ang": 7.77, "role": "the reference", "stands_at_eV": 0.0, "r2SCAN": {"without_the_guest": {"stacking": "cubic", "neighbours_ang": "4 Zn at 2.454", "bader_charge_e": -0.84}, "neighbours_ang": "4 Zn at 2.591", "move_off_the_site_ang": 0.0, "bader_charge_e": -0.61, "gap_on_a_mesh_that_misses_the_band_edges_eV": 2.53}}], "change_in_the_fault's_energy_for_each_percent_of_those_sites_mJ_per_m2": {"about": "It's an estimate for dilute guests spread at random, with no segregation. One part sums the energies on the 3 atomic planes of Se nearest the fault, and is uncertain by about 0.2, from the reference alone. The other is from the fault's own stress, as each per cent changes the lattice by +0.08%, taken as alike along all axes.", "r2SCAN": 0.0, "its_parts": {"from_the_sites": -0.1, "from_the_lattice": 0.1}}, "relaxation_volume_at_the_reference_from_the_cell's_pressure_r2SCAN_ang3": 10.9, "clean_fault_r2SCAN": {"energy_mJ_per_m2": 9.2, "expansion_along_the_normal_ang": 0.012, "volume_for_each_site_ang3": 22.76}, "perfect_crystal_r2SCAN": {"space_group": "F-43m (216)", "unstrained_cell_to_which_the_indices_refer": {"a_ang": 5.667, "b_ang": 5.667, "c_ang": 5.667, "alpha": 90.0, "beta": 90.0, "gamma": 90.0}, "bulk_modulus_at_fixed_shape_and_sites_GPa": 65, "unstrained_gap_eV": 1.88}, "structures_r2SCAN": {"about": "The atoms are those nearest the guest, in Å from it, with z along the fault's normal.", "cell_ang": [[12.021, -6.94, 0.0], [0.0, 13.88, 0.0], [0.0, 0.0, 32.739]], "at_a_height_of_1.23_ang": ["Te 0.000 0.000 0.000", "Zn 2.113 1.220 0.872", "Zn 0.000 -2.440 0.872", "Zn -2.113 1.220 0.872", "Zn 0.000 0.000 -2.598", "Se 4.046 0.004 0.000", "Se -2.019 -3.506 0.000", "Se 2.020 -3.506 0.000", "Se -4.046 0.004 0.000", "Se -2.027 3.502 0.000", "Se 2.027 3.502 0.000", "Se 2.025 1.169 3.314", "Se 0.000 -2.338 3.314", "Se -2.025 1.169 3.314", "Se 2.024 1.168 -3.324", "Se 0.000 -2.337 -3.324", "Se -2.024 1.168 -3.324"], "at_the_reference": ["Te 0.000 0.000 0.000", "Zn 2.113 1.220 0.868", "Zn 0.000 -2.440 0.867", "Zn -2.114 1.220 0.867", "Zn 0.000 0.000 -2.592", "Se 2.024 3.504 0.001", "Se 4.046 0.001 0.001", "Se -2.022 -3.505 0.000", "Se 2.022 -3.505 0.000", "Se -4.046 0.001 0.000", "Se -2.024 3.503 0.000", "Se -2.025 -1.169 -3.309", "Se 2.025 -1.169 -3.309", "Se 0.000 2.338 -3.309", "Se 2.025 1.169 3.312", "Se 0.000 -2.338 3.312", "Se -2.025 1.169 3.312"]}, "run_times": ["r²SCAN relaxation of the perfect crystal, in the DFT code (2 atoms): 9 s on 8 vCPUs (AMD EPYC).", "r²SCAN relaxation of a fault, with single points of it and of the perfect crystal, in the DFT code (20 atoms): 309 s on 16 vCPUs (Intel Xeon).", "a search of a guest's sites and forms on the learned potential PET-MAD (240 atoms): 146 s on 16 vCPUs (AMD EPYC).", "r²SCAN runs of the wide cell without a guest, in the DFT code, 2 runs (240 atoms): 165 to 770 s each on 16 vCPUs (Intel Xeon).", "r²SCAN relaxation and single point of a guest at one site, in the DFT code, 5 runs (240 atoms): 929 to 2,986 s each on 16 vCPUs (AMD EPYC, Intel Xeon).", "HSE06 single points on r²SCAN's structures, in the DFT code (240 atoms): 121 s on one H100.", "PBEsol search for the perfect crystal's volume, in the DFT code (2 atoms): 4 s on 8 vCPUs (AMD EPYC).", "PBEsol single points on r²SCAN's structures, in the DFT code, 3 runs (240 atoms): 346 to 443 s each on 16 vCPUs (AMD EPYC, AMD EPYC 9755, Intel Xeon 6975P-C)."]}